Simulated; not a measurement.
{"property": "wetting of a surface by a metal: the energies of its first pseudomorphic layers", "metal": "Al", "substrate": "bare cubic TaN(100)", "series": ["Whole layers on bare cubic TaN(100), by the metal", "Whole layers of Al, by the substrate"], "slab": "The slab was cut from the bulk crystal, with 3 atomic layers. The lowest is held at the bulk's places. Its cell has 6 atoms. Real cubic TaN has vacancies. A wider cell of this perfect, thin slab distorts, and gains about 0.17 eV for each top Ta, which this cell can't. It's soft, so the methods can differ widely on it. ", "method": "Plane-wave PAW DFT, with a dipole correction, a 15×15 k-mesh and 0.15 eV of Gaussian smearing, from which the energies are extrapolated to none. r²SCAN+rVV10 (cutoff 510 eV) chose the structures. PBEsol (510 eV), rev-vdW-DF2 (510 eV) and RPBE (510 eV) relaxed those again wherever they give a value, with no wider search. All are on r²SCAN+rVV10's lattice. In the DFT code each final energy had a search for lower electronic states with collinear spins, which doesn't try every magnetic order. There is no spin–orbit, zero-point or thermal term, and no vibrations were calculated. The free atom is in each method's lowest state, which needn't be the real atom's.", "search": "Each layer has one atom in the face's smallest cell. It was relaxed from several symmetric places on each of the lowest stacks so far. Each method then relaxed the best again from a shifted start with no symmetry, while the other places may be saddles. Each unslid stack that led in a method was also begun with the slab's free planes slid, with and without the buckling that goes with that, and the other methods also began from the lowest unslid stack. The face's smallest cell allows nothing with a longer period, such as a slightly denser or looser layer, a dislocation, a ripple, or an alloy or antiferromagnetic order within a layer, any of which could lie lower. The clean face is unreconstructed too, which favours wetting where the real one reconstructs.", "definitions": "A layer's energy is the best stack's with it less the best without it, for each atom, over the unstrained bulk metal. If the first is negative, a whole layer is lower than large islands on this bare surface, so the metal wets it in equilibrium. If it's positive, this pseudomorphic layer alone doesn't wet.", "known_errors": "This method missed our own mark against measurements. In r²SCAN+rVV10 the first layer's sign gave the observed growth in 29 of 35 pairs, and wrongly said 'wets' in 1 and 'does not wet' in 5, while guessing that metals alone are wetted gets 29. Most of the latter misses are cobalt's. Real growth needn't be in equilibrium, and no nitride or carbide was among those pairs. On twelve of their own faces, metals' layers, which should be zero, were within 0.04 eV of it (about 1% of their cohesive energies). The smallest cell can hold a layer that isn't stable. ", "doubts": ["Some of these results are doubtful; see the notes after them."], "layers'_energies_over_the_bulk_metal_eV": {"layer 1": {"PBEsol": 0.08, "rev-vdW-DF2": 0.02, "RPBE": 0.06}, "layer 2": {"r²SCAN+rVV10": 0.11, "PBEsol": 0.14, "rev-vdW-DF2": 0.09, "RPBE": 0.09}, "layer 3": {"r²SCAN+rVV10": 0.06, "PBEsol": 0.14, "rev-vdW-DF2": 0.06, "RPBE": 0.06}}, "agreement_on_the_sign": {"layer 1": "the methods disagree", "layer 2": "all 4 methods agree", "layer 3": "all 4 methods agree"}, "free_atom's_unpaired_electrons": {"r²SCAN+rVV10": 1.0, "PBEsol": 1.0, "rev-vdW-DF2": 1.0, "RPBE": 1.0}, "bulk_metal_cohesive_energy_eV": {"r²SCAN+rVV10": 3.74, "PBEsol": 3.81, "rev-vdW-DF2": 3.35, "RPBE": 3.16}, "in_r²SCAN+rVV10": {"surface_cell_ang": [[3.102, 0.0], [0.0, 3.102]], "bulk_metal": "fcc, with a = 3.990 Å", "principal_strains_of_the_layers_percent": {"against its own fcc (100)": [10.0, 10.0], "against bcc (100) at the same volume per atom": [-2.0, -2.0]}, "clean_slab": {"work_function_eV": 3.38}, "with 1 layer": {"neighbours_beneath_from_the_first_layer_up": ["1 N at 2.12 Å, and straight above N at a depth of 2.12 Å"], "bader_charges_from_the_first_layer_up_e": [0.5], "Hirshfeld_moments_from_the_first_layer_up_muB": [0.0], "work_function_eV": 3.25, "atoms_ang": ["Ta 0.000 0.000 2.000", "N 1.551 1.551 2.000", "N 0.381 0.381 4.758", "Ta 1.937 1.937 4.199", "Ta 0.358 0.360 6.858", "N 1.914 1.916 6.572", "Al 5.014 1.912 8.693"]}, "with 2 layers": {"neighbours_beneath_from_the_first_layer_up": ["1 N at 2.25 Å, and straight above N at a depth of 2.25 Å", "4 Al at 2.77 Å, and straight above Ta at a depth of 3.55 Å"], "bader_charges_from_the_first_layer_up_e": [0.53, 0.02], "Hirshfeld_moments_from_the_first_layer_up_muB": [0.0, 0.0], "work_function_eV": 3.9, "atoms_ang": ["Ta 0.000 0.000 2.000", "N 1.551 1.551 2.000", "N 0.421 0.421 4.708", "Ta 1.961 1.960 4.211", "Ta 0.406 0.406 6.862", "N 1.966 1.966 6.469", "Al 5.062 1.960 8.717", "Al 6.614 3.512 10.410"]}, "with 3 layers": {"neighbours_beneath_from_the_first_layer_up": ["1 N at 2.22 Å, and straight above N at a depth of 2.22 Å", "3 Al at 2.74 Å and 1 Al at 2.75 Å, and straight above Ta at a depth of 3.45 Å", "4 Al at 2.74 Å, and straight above Al at a depth of 3.29 Å"], "bader_charges_from_the_first_layer_up_e": [0.56, -0.06, 0.08], "Hirshfeld_moments_from_the_first_layer_up_muB": [0.0, 0.0, 0.0], "work_function_eV": 4.14, "atoms_ang": ["Ta 0.000 0.000 2.000", "N 1.551 1.551 2.000", "N 0.420 0.420 4.710", "Ta 1.955 1.955 4.211", "Ta 0.403 0.403 6.874", "N 1.966 1.967 6.455", "Al 5.055 1.953 8.674", "Al 6.606 3.504 10.324", "Al 8.154 5.052 11.968"]}}, "notes_on_the_results": {"doubts": ["With the stack of 1, a layer moved from r²SCAN+rVV10's structure by 0.6 Å in PBEsol, so that energy is of another structure, which also affects any that is counted from it.", "With the stack of 2, a layer moved from r²SCAN+rVV10's structure by 0.6 Å in PBEsol, so that energy is of another structure, which also affects any that is counted from it.", "With the stack of 3, a layer moved from r²SCAN+rVV10's structure by 0.6 Å in PBEsol, so that energy is of another structure, which also affects any that is counted from it.", "Under the stack of 1 an atom of the substrate moved by 0.8 Å in r²SCAN+rVV10, 0.8 Å in rev-vdW-DF2 and 0.8 Å in RPBE, so the energy there includes a change of the substrate itself.", "Under the stack of 2 an atom of the substrate moved by 0.8 Å in r²SCAN+rVV10, 0.8 Å in rev-vdW-DF2 and 0.8 Å in RPBE, so the energy there includes a change of the substrate itself.", "Under the stack of 3 an atom of the substrate moved by 0.8 Å in r²SCAN+rVV10, 0.8 Å in rev-vdW-DF2 and 0.8 Å in RPBE, so the energy there includes a change of the substrate itself."]}, "run_times": ["r²SCAN+rVV10 relaxation of a clean slab (6 atoms): 105 s on 16 vCPUs (AMD EPYC).", "r²SCAN+rVV10 relaxation of whole layers, with the search for lower states, in the DFT code, 18 runs (7 to 9 atoms): 88 to 558 s each on 8 vCPUs (AMD EPYC, Intel Xeon).", "r²SCAN+rVV10 relaxation of whole layers from a shifted start, with no symmetry, in the DFT code, 7 runs (7 to 9 atoms): 38 to 178 s each on 8 vCPUs (AMD EPYC, Intel Xeon).", "PBEsol relaxation of a clean slab, 2 runs (6 atoms): 7 to 44 s each on 16 vCPUs (AMD EPYC).", "PBEsol relaxation of whole layers, with the search for lower states, in the DFT code, 12 runs (7 to 9 atoms): 54 to 312 s each on 8 vCPUs (AMD EPYC, Intel Xeon).", "PBEsol relaxation of whole layers from a shifted start, with no symmetry, in the DFT code, 6 runs (7 to 9 atoms): 27 to 184 s each on 8 vCPUs (AMD EPYC, Intel Xeon).", "rev-vdW-DF2 relaxation of a clean slab, 2 runs (6 atoms): 9 to 40 s each on 16 vCPUs (AMD EPYC).", "rev-vdW-DF2 relaxation of whole layers, with the search for lower states, in the DFT code, 12 runs (7 to 9 atoms): 55 to 332 s each on 8 vCPUs (AMD EPYC, Intel Xeon).", "rev-vdW-DF2 relaxation of whole layers from a shifted start, with no symmetry, in the DFT code, 6 runs (7 to 9 atoms): 59 to 174 s each on 8 vCPUs (Intel Xeon).", "RPBE relaxation of a clean slab, 2 runs (6 atoms): 10 to 50 s each on 16 vCPUs (AMD EPYC).", "RPBE relaxation of whole layers, with the search for lower states, in the DFT code, 12 runs (7 to 9 atoms): 93 to 430 s each on 8 vCPUs (AMD EPYC, Intel Xeon).", "RPBE relaxation of whole layers from a shifted start, with no symmetry, in the DFT code, 6 runs (7 to 9 atoms): 42 to 104 s each on 8 vCPUs (AMD EPYC, Intel Xeon).", "r²SCAN+rVV10 single point of a clean slab, with the search for lower states, in the DFT code (6 atoms): 117 s on 16 vCPUs (AMD EPYC).", "r²SCAN+rVV10 states of a free atom in the DFT code (1 atoms): 249 s on 8 vCPUs (AMD EPYC).", "r²SCAN+rVV10 relaxation of a bulk metal in the DFT code (1 atoms): 8 s on 8 vCPUs (AMD EPYC).", "PBEsol single point of a clean slab, with the search for lower states, in the DFT code (6 atoms): 31 s on 16 vCPUs (AMD EPYC).", "PBEsol states of a free atom in the DFT code (1 atoms): 78 s on 8 vCPUs (AMD EPYC).", "PBEsol relaxation of a bulk metal in the DFT code (1 atoms): 6 s on 8 vCPUs (AMD EPYC).", "rev-vdW-DF2 single point of a clean slab, with the search for lower states, in the DFT code (6 atoms): 46 s on 16 vCPUs (AMD EPYC).", "rev-vdW-DF2 states of a free atom in the DFT code (1 atoms): 164 s on 8 vCPUs (AMD EPYC).", "rev-vdW-DF2 relaxation of a bulk metal in the DFT code (1 atoms): 9 s on 8 vCPUs (AMD EPYC).", "RPBE single point of a clean slab, with the search for lower states, in the DFT code (6 atoms): 33 s on 16 vCPUs (AMD EPYC).", "RPBE states of a free atom in the DFT code (1 atoms): 42 s on 8 vCPUs (AMD EPYC).", "RPBE relaxation of a bulk metal in the DFT code (1 atoms): 9 s on 8 vCPUs (AMD EPYC)."]}